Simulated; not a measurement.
{"material": "P2₁/c SrNb₂O₆(101) on R-3m NaLuS₂(0001)", "family": "junctions of semiconductors and insulators", "design": {"substrate": "NaLuS2", "film": "SrNb2O6", "fit": 1}, "method": "One abrupt interface between two stoichiometric slabs in vacuum, at 0 K, with the film strained to the substrate. Indices are on the axes of each space group's standard setting. Each crystal was relaxed beforehand in r²SCAN+rVV10 in VASP. The learned potential PET-MAD ranked its faces and endings, and with D3 chose the arrangement, and but for magnetic metals and some other magnets set the film's thinning and inner displacements and each slab's far face, which DFT holds as they are. r²SCAN+rVV10 in our DFT code (PAW, 480 eV, dipole correction) relaxed up to 6 Å on each side of the interface, and the same atoms of each slab alone, for up to three pairs of endings. The values are those of the pair with the highest work of separation less the cost of its two cuts, which is the potential's less what the bare slabs gain in DFT. Band edges are those of the unstrained bulk crystals in HSE06, plus any spin–orbit shift from r²SCAN in VASP, lined up by the atoms' potentials in each slab's middle, and followed to the interface along any field there.", "check_against_measurements": {"summary": "The valence offsets were compared with published measurements on 103 pairs, whatever face was measured, and the conduction offsets on 40, many of them derived from measured gaps. They were 0.91 and 0.93 eV off (root mean square). Half of the valence offsets were within 0.38 eV, but 19 missed by over 1 eV, and the worst by 3.9 eV. Sorted afterwards, those with a face that is said to be made neutral by a partly filled plane, or with a warning of a field, did no better than predicting no change, and those with a gap of over 6 eV were about 1.2 eV off. The work and the dipole are unchecked. About a fifth of the library was added after this comparison: most of its magnets, ordered alloys and semimetals, every crystal of over 24 atoms, and those with Pr, Nd or a noble gas.", "properties": {"valence offset": {"bar": "missed, with a mean error in a change of 0.92 eV, against a bar of 0.35 and 1.76 for predicting no change", "least_change_taken_as_resolved": "0.95 eV"}, "conduction offset": {"bar": "missed, with a mean error in a change of 0.70 eV, against a bar of 0.35 and 1.42 for predicting no change", "least_change_taken_as_resolved": "0.95 eV"}}}, "known_limit": "Where our DFT code holds a lanthanide's 4f shell in the core, it uses pslibrary's PAW files with an added f projector. That projector was set by agreement with VASP, so a repeat in VASP isn't wholly independent.", "warnings": ["The 4f electrons of Lu are held in the core, as for a trivalent atom, by pslibrary's PAW files with an added f projector that was set by agreement with VASP.", "Only those faces of SrNb₂O₆ that have small cells were tried, so it may have one of lower energy.", "Nothing tests how far the two crystals would react in time, or whether this interface could be grown. Other faces, endings or oxygen contents can give very different values."], "caution": "Some of these results are doubtful; see the notes after them.", "substrate": {"formula": "NaLuS2", "space_group": "R-3m", "lattice_lengths_A": [3.865, 3.865, 19.616], "face": "(0001)", "cells_in_the_ending": 2, "outer_planes_before_relaxing": "Na, S₂ at 1.8 Å", "on_the_relaxed_bare_face": "each element's outermost atom lies at a depth of 0.0 Å for Na, 1.4 Å for S and 2.9 Å for Lu", "hse06_gap_eV": 3.25, "r2scan_rvv10_gap_without_spin_orbit_coupling_eV": 2.73, "spin_orbit_coupling_included": true, "bare_ionisation_energy_eV": 3.45, "bare_electron_affinity_eV": 0.2}, "film": {"formula": "SrNb2O6", "space_group": "P2_1/c", "lattice_lengths_A": [7.688, 5.586, 11.003], "face": "(101)", "cells_in_the_ending": 1, "outer_planes_before_relaxing": "O, O₂ at 0.6 Å, Nb₂O₂ at 1.0 Å, SrO at 1.5 Å (the cut goes through a plane of O₂, and leaves it partly filled, with O)", "on_the_relaxed_bare_face": "each element's outermost atom lies at a depth of 0.0 Å for O, 1.5 Å for Nb and 1.6 Å for Sr", "note": "The lattice lengths are the unstrained crystal's, and the bare levels the strained film's.", "hse06_gap_eV": 4.51, "r2scan_rvv10_gap_without_spin_orbit_coupling_eV": 3.51, "spin_orbit_coupling_included": true, "bare_ionisation_energy_eV": 8.53, "bare_electron_affinity_eV": 4.02}, "fit": "2 cells of SrNb₂O₆(101) on 12 of NaLuS₂(0001), with [010] along [11-20], in 155.2 Å² and 360 atoms; the film is strained by +3.8% and −0.5% in the plane and −1.2% along its normal", "values": {"valence_offset_eV": -3.2, "conduction_offset_eV": -1.94, "work_of_separation_J_per_m2": 0.48, "shortest_distance_across_A": 2.26, "interface_dipole_eV": 1.88, "alignment": "staggered (type II), with the lower conduction edge in SrNb₂O₆ and the higher valence edge in NaLuS₂"}, "standard_errors": {}, "definitions": {"valence_offset_eV": "The film's valence edge less the substrate's.", "conduction_offset_eV": "The film's conduction edge less the substrate's.", "work_of_separation_J_per_m2": "The energy to part the interface into two relaxed slabs, with the film still strained.", "shortest_distance_across_A": "The shortest distance between an atom of the substrate and one of the film.", "interface_dipole_eV": "How far joining raises the film's levels against the substrate's, from where a common vacuum level puts them."}, "search": ["the learned potential PET-MAD, with D3's dispersion, relaxed 32 placings, and has a work of separation of 0.59 J/m² for this one", "NaLuS₂(0001) is made neutral by a partly filled outer plane, and ends, before relaxing and in 2 cells of its face, in Na, S₂ at 1.8 Å", "SrNb₂O₆ ends, before relaxing and in one cell of its face, in O, O₂ at 0.6 Å, Nb₂O₂ at 1.0 Å, SrO at 1.5 Å (the cut goes through a plane of O₂, and leaves it partly filled, with O)"], "other_endings": [], "bonding": "shortest distance across 2.26 Å (O–Na, the film's atom first); contacts within 1.17 times their covalent radii and 0.7 Å of both atoms' shortest: O–Na 5.8 per nm² at 2.26–2.61 Å, Sr–S 1.9 per nm² at 2.87–3.00 Å, Nb–Na 0.6 per nm² at 2.94 Å", "structure": {"cell_A": [[-5.797, 10.041, 0.0], [-11.594, -6.694, 0.0], [0.0, 0.0, 53.76]], "symbols": "Na S S Lu Lu S S Na Na S S Lu Lu S S Na Na S S Lu Lu S S Na Na S S Lu Lu S S Na Na S S Lu Lu S S Na Na S S Lu Lu S S Na Na S S Lu Lu S S Na Na S S Lu Lu S S Na Na S S Lu Lu S S Na Na S S Lu Lu S S Na Na S S Lu Lu S S Na Na S S Lu Lu S S Na Na S S Lu Lu S S Na Na S S Lu Lu S S Na Na S S Lu Lu S S Na Na S S Lu Lu S S Na Na S S Lu Lu S S Na Na S S Lu Lu S S Na O O O O Nb O Nb Sr O O Sr Nb O Nb O O O O O O O O Nb O Nb Sr O O Sr Nb O Nb O O O O O O O O Nb O Nb Sr O O Sr Nb O Nb O O O O O O O O Nb O Nb Sr O O Sr Nb O Nb O O O O O O O O Nb O Nb Sr O O Sr Nb O Nb O O O O O O O O Nb O Nb Sr O O Sr Nb O Nb O O O O O O O O Nb O Nb Sr O O Sr Nb O Nb O O O O O O O O Nb O Nb Sr O O Sr Nb O Nb O O O O O O O O Nb O Nb Sr O O Sr Nb O Nb O O O O O O O O Nb O Nb Sr O O Sr Nb O Nb O O O O O O O O Nb O Nb Sr O O Sr Nb O Nb O O O O O O O O Nb O Nb Sr O O Sr Nb O Nb O O O O", "substrate_atoms": 144, "positions_from_the_learned_potential_A": [[-3.89, -0.01, 7.42], [-5.8, -1.12, 8.83], [-3.86, 2.23, 8.78], [-1.92, 1.12, 10.28], [-5.82, 1.1, 10.31], [-3.85, 0.01, 11.78], [-7.74, -0.01, 11.79], [-3.86, 2.23, 13.56], [-5.8, -1.12, 13.56], [-5.8, 1.12, 15.35], [-1.93, 1.12, 15.35], [-7.73, -0.0, 16.83], [-3.86, -0.0, 16.83], [-3.86, 2.23, 18.31], [-5.8, -1.12, 18.31], [-1.93, 1.12, 20.1], [-5.8, 1.12, 20.1], [-3.91, -0.02, 21.86], [-7.71, -0.02, 21.86], [-5.82, -1.14, 23.42], [-3.85, 2.24, 23.35], [-1.94, 1.1, 24.78], [-5.83, 1.12, 24.8], [-4.0, 0.03, 26.34], [-9.69, -3.36, 7.42], [-11.6, -4.46, 8.83], [-9.66, -1.11, 8.78], [-7.72, -2.22, 10.28], [-11.62, -2.24, 10.31], [-9.65, -3.34, 11.78], [-1.95, 3.34, 11.79], [-9.66, -1.12, 13.56], [-11.59, -4.46, 13.56], [-11.59, -2.23, 15.35], [-7.73, -2.23, 15.35], [-13.53, -3.35, 16.83], [-9.66, -3.35, 16.83], [-9.66, -1.12, 18.31], [-11.59, -4.46, 18.31], [-7.73, -2.23, 20.1], [-11.59, -2.23, 20.1], [-9.65, -3.34, 21.85], [-1.94, 3.35, 21.82], [-11.64, -4.47, 23.33], [-9.65, -1.11, 23.36], [-7.8, -2.22, 24.94], [-11.59, -2.21, 24.8], [-9.83, -3.67, 26.4], [-5.82, 3.33, 7.42], [-7.74, 2.23, 8.83], [-5.79, 5.58, 8.78], [-3.85, 4.47, 10.28], [-7.75, 4.45, 10.31], [-5.79, 3.36, 11.78], [-9.68, 3.34, 11.79], [-5.8, 5.58, 13.56], [-7.73, 2.23, 13.56], [-7.73, 4.46, 15.35], [-3.86, 4.46, 15.35], [-9.66, 3.35, 16.83], [-5.8, 3.35, 16.83], [-5.8, 5.58, 18.31], [-7.73, 2.23, 18.31], [-3.86, 4.46, 20.1], [-7.73, 4.46, 20.1], [-5.8, 3.33, 21.83], [-9.66, 3.37, 21.85], [-7.74, 2.22, 23.35], [-5.77, 5.58, 23.32], [-3.84, 4.5, 24.82], [-7.67, 4.45, 24.8], [-5.64, 3.3, 26.33], [-11.62, -0.01, 7.42], [-13.53, -1.12, 8.83], [-11.59, 2.23, 8.78], [-9.65, 1.12, 10.28], [-13.55, 1.1, 10.31], [-11.58, 0.01, 11.78], [-3.88, 6.69, 11.79], [-11.59, 2.23, 13.56], [-13.53, -1.12, 13.56], [-13.53, 1.12, 15.35], [-9.66, 1.12, 15.35], [-15.46, -0.0, 16.83], [-11.59, -0.0, 16.83], [-11.59, 2.23, 18.31], [-13.53, -1.12, 18.31], [-9.66, 1.12, 20.1], [-13.53, 1.12, 20.1], [-11.58, 0.0, 21.83], [-15.44, -0.01, 21.79], [-13.54, -1.13, 23.34], [-11.56, 2.24, 23.34], [-9.64, 1.11, 24.81], [-13.54, 1.12, 24.71], [-11.69, 0.11, 26.28], [-7.76, 6.68, 7.42], [-9.67, 5.58, 8.83], [-1.93, -1.11, 8.78], [-5.78, 7.82, 10.28], [-3.89, -2.24, 10.31], [-7.72, 6.7, 11.78], [-5.81, -3.35, 11.79], [-7.73, 8.93, 13.56], [-9.66, 5.58, 13.56], [-9.66, 7.81, 15.35], [-5.8, 7.81, 15.35], [-11.59, 6.69, 16.83], [-7.73, 6.69, 16.83], [-7.73, 8.93, 18.31], [-9.66, 5.58, 18.31], [-5.8, 7.81, 20.1], [-9.66, 7.81, 20.1], [-7.76, 6.67, 21.84], [-11.59, 6.69, 21.9], [-9.65, 5.57, 23.42], [-1.93, -1.11, 23.33], [-5.79, 7.81, 24.71], [-9.62, 7.81, 24.85], [-7.53, 6.66, 26.4], [-13.55, 3.33, 7.42], [-15.47, 2.23, 8.83], [-7.73, -4.46, 8.78], [-11.58, 4.47, 10.28], [-9.69, -5.59, 10.31], [-13.52, 3.36, 11.78], [-0.01, -0.01, 11.79], [-13.53, 5.58, 13.56], [-15.46, 2.23, 13.56], [-15.46, 4.46, 15.35], [-11.59, 4.46, 15.35], [-17.39, 3.35, 16.83], [-13.53, 3.35, 16.83], [-13.53, 5.58, 18.31], [-15.46, 2.23, 18.31], [-11.59, 4.46, 20.1], [-15.46, 4.46, 20.1], [-13.5, 3.37, 21.85], [-0.01, 0.01, 21.79], [-15.49, 2.21, 23.28], [-7.72, -4.44, 23.38], [-11.57, 4.46, 24.93], [-9.71, -5.6, 24.68], [-13.65, 3.36, 26.12], [-4.91, 8.17, 46.34], [-11.34, 6.55, 45.86], [-6.8, 4.37, 45.44], [-14.27, 3.67, 45.33], [-5.43, 7.44, 44.87], [-11.43, 2.97, 45.25], [-9.77, 2.03, 44.8], [-8.91, 5.66, 44.78], [-7.34, 7.66, 44.78], [-4.55, 5.73, 44.59], [-10.64, -5.75, 44.31], [-12.99, 3.46, 44.13], [-13.08, 5.56, 43.8], [-2.8, -0.86, 44.07], [-9.05, 3.37, 43.73], [-16.25, 1.84, 43.58], [-13.27, 1.68, 43.45], [-9.4, 7.47, 43.13], [-6.95, 4.99, 42.87], [-14.59, 3.76, 42.61], [-11.66, 3.79, 42.39], [-7.21, 9.09, 42.27], [-7.9, 3.2, 41.99], [-14.71, -0.06, 42.05], [-14.88, 2.0, 41.96], [-11.41, 1.11, 41.6], [-11.6, 6.58, 41.52], [-9.17, 4.65, 41.37], [-7.57, 6.75, 41.2], [-0.74, 0.16, 40.94], [-16.38, 2.3, 40.87], [-11.01, 4.64, 40.87], [-13.55, 2.06, 40.62], [-3.89, -1.64, 40.5], [-5.29, 5.86, 40.28], [-12.97, 4.77, 39.94], [-11.03, 3.03, 39.84], [-7.12, 8.63, 39.5], [-14.31, -0.61, 39.28], [-10.45, 5.74, 39.16], [-13.05, 3.14, 38.95], [-7.62, 5.49, 38.9], [-5.9, 4.26, 38.89], [-4.88, 7.78, 38.55], [-14.84, 3.19, 38.38], [-12.41, 1.26, 38.28], [-6.88, -3.44, 38.11], [-9.12, 5.75, 37.81], [-9.3, 7.85, 37.78], [-10.35, -5.35, 37.72], [-5.23, 5.41, 37.52], [-12.28, 3.93, 37.4], [-9.39, 3.97, 37.18], [-17.07, 2.89, 36.82], [-14.72, 0.42, 36.75], [-10.8, 6.03, 36.39], [-7.91, 6.07, 36.17], [-14.96, 4.59, 36.05], [-4.04, 5.31, 35.85], [-10.89, 2.15, 35.79], [-11.07, 4.25, 35.77], [-7.51, 3.4, 35.46], [-7.78, 8.74, 35.29], [-5.35, 6.82, 35.19], [-15.31, 2.23, 35.02], [-8.48, -4.29, 34.68], [-12.57, 4.51, 34.67], [-7.14, 6.86, 34.63], [-9.74, 4.26, 34.41], [-11.67, -6.13, 34.29], [-13.07, 1.37, 34.07], [-9.16, 6.97, 33.73], [-7.22, 5.23, 33.64], [-14.9, 4.14, 33.29], [-10.56, 1.64, 33.05], [-6.58, 7.93, 32.94], [-9.2, 5.35, 32.74], [-15.37, 1.05, 32.71], [-13.66, -0.19, 32.67], [-12.58, 3.24, 32.4], [-11.03, 5.39, 32.21], [-8.66, 3.39, 32.01], [-2.87, -1.1, 32.06], [-5.25, 8.08, 31.6], [-17.12, 3.4, 31.59], [-6.51, -3.24, 31.56], [-13.02, 0.84, 31.24], [-8.54, 6.23, 31.19], [-5.52, 6.28, 30.94], [-13.3, 4.99, 30.81], [-10.81, 2.49, 30.37], [-6.86, 8.31, 30.12], [-15.52, 1.6, 29.99], [-11.22, 6.51, 29.74], [-11.64, 0.78, 29.54], [-7.05, 4.39, 29.99], [-7.15, 6.49, 29.6], [-3.72, 5.82, 29.21], [-10.16, -5.7, 29.3], [-12.88, 2.22, 28.72], [-11.27, 4.22, 28.54], [-4.55, -2.12, 28.9], [-8.68, 7.06, 28.39], [-14.76, 2.85, 28.78], [-6.03, 6.15, 28.23], [-13.79, 4.8, 28.25], [-8.83, 3.55, 27.93], [-15.39, 2.31, 27.27], [-2.01, 3.15, 46.34], [-8.44, 1.53, 45.86], [-3.9, -0.65, 45.44], [-11.37, -1.35, 45.33], [-2.54, 2.42, 44.87], [-8.53, -2.05, 45.25], [-6.88, -2.99, 44.8], [-6.02, 0.64, 44.78], [-4.45, 2.64, 44.78], [-1.65, 0.71, 44.59], [-13.54, -0.73, 44.31], [-10.09, -1.56, 44.13], [-10.18, 0.54, 43.8], [-5.7, 4.16, 44.07], [-6.16, -1.65, 43.73], [-13.35, -3.18, 43.58], [-10.37, -3.34, 43.45], [-6.5, 2.45, 43.13], [-4.05, -0.03, 42.87], [-11.69, -1.26, 42.61], [-8.76, -1.23, 42.39], [-4.31, 4.07, 42.27], [-5.0, -1.82, 41.99], [-11.82, -5.08, 42.05], [-11.99, -3.02, 41.96], [-8.51, -3.91, 41.6], [-8.7, 1.56, 41.52], [-6.27, -0.37, 41.37], [-4.67, 1.73, 41.2], [-3.64, 5.18, 40.94], [-13.48, -2.72, 40.87], [-8.11, -0.38, 40.87], [-10.65, -2.96, 40.62], [-6.79, 3.38, 40.5], [-2.39, 0.84, 40.28], [-10.07, -0.25, 39.94], [-8.13, -1.99, 39.84], [-4.22, 3.61, 39.5], [-11.41, -5.63, 39.28], [-7.55, 0.72, 39.16], [-10.15, -1.88, 38.95], [-4.72, 0.47, 38.9], [-3.0, -0.76, 38.89], [-1.98, 2.76, 38.55], [-11.94, -1.83, 38.38], [-9.51, -3.76, 38.28], [-9.78, 1.58, 38.11], [-6.22, 0.73, 37.81], [-6.4, 2.83, 37.78], [-13.25, -0.33, 37.72], [-2.33, 0.39, 37.52], [-9.38, -1.09, 37.4], [-6.49, -1.05, 37.18], [-14.17, -2.13, 36.82], [-11.82, -4.6, 36.75], [-7.9, 1.01, 36.39], [-5.01, 1.05, 36.17], [-12.06, -0.43, 36.05], [-1.14, 0.29, 35.85], [-7.99, -2.87, 35.79], [-8.17, -0.77, 35.77], [-4.61, -1.62, 35.46], [-4.88, 3.72, 35.29], [-2.45, 1.8, 35.19], [-12.41, -2.79, 35.02], [-11.38, 0.73, 34.68], [-9.67, -0.51, 34.67], [-4.24, 1.84, 34.63], [-6.84, -0.76, 34.41], [-14.57, -1.11, 34.29], [-10.17, -3.65, 34.07], [-6.26, 1.95, 33.73], [-4.32, 0.21, 33.64], [-12.0, -0.88, 33.29], [-7.64, -3.36, 33.03], [-3.71, 2.91, 32.94], [-6.31, 0.32, 32.75], [-12.51, -4.01, 32.75], [-10.78, -5.23, 32.72], [-9.7, -1.74, 32.39], [-8.14, 0.35, 32.26], [-5.73, -1.6, 32.03], [-5.79, 3.94, 32.07], [-2.38, 3.04, 31.63], [-14.2, -1.66, 31.53], [-9.43, 1.74, 31.56], [-10.04, -4.07, 31.33], [-5.66, 1.2, 31.16], [-2.7, 1.27, 30.9], [-10.46, -0.04, 30.78], [-7.89, -2.53, 30.31], [-3.97, 3.32, 30.07], [-12.5, -3.49, 30.16], [-8.3, 1.42, 29.84], [-8.83, -4.26, 29.73], [-4.13, -0.69, 29.96], [-4.35, 1.51, 29.59], [-0.99, 0.73, 29.07], [-12.73, -0.89, 28.78], [-9.88, -2.74, 28.61], [-8.25, -0.72, 28.22], [-7.57, 2.92, 29.01], [-5.92, 2.15, 28.38], [-11.81, -2.6, 28.72], [-3.3, 1.1, 28.2], [-10.52, 0.52, 28.15], [-5.72, -1.37, 27.76], [-12.3, -3.77, 27.53]], "relaxed_positions_A": [[-3.89, -0.01, 7.42], [-5.8, -1.12, 8.83], [-3.86, 2.23, 8.78], [-1.92, 1.12, 10.28], [-5.82, 1.1, 10.31], [-3.85, 0.01, 11.78], [-7.74, -0.01, 11.79], [-3.86, 2.23, 13.56], [-5.8, -1.12, 13.56], [-5.8, 1.12, 15.35], [-1.93, 1.12, 15.35], [-7.73, 0.0, 16.83], [-3.86, 0.0, 16.83], [-3.86, 2.23, 18.31], [-5.8, -1.12, 18.31], [-1.93, 1.12, 20.1], [-5.8, 1.12, 20.1], [-3.88, -0.02, 21.9], [-7.68, -0.03, 21.9], [-5.75, -1.18, 23.36], [-3.79, 2.24, 23.35], [-1.91, 1.09, 24.79], [-5.82, 1.08, 24.86], [-3.84, 0.03, 26.31], [-9.69, -3.36, 7.42], [-11.6, -4.46, 8.83], [-9.66, -1.11, 8.78], [-7.72, -2.22, 10.28], [-11.62, -2.24, 10.31], [-9.65, -3.34, 11.78], [-1.95, 3.34, 11.79], [-9.66, -1.12, 13.56], [-11.59, -4.46, 13.56], [-11.59, -2.23, 15.35], [-7.73, -2.23, 15.35], [-13.53, -3.35, 16.83], [-9.66, -3.35, 16.83], [-9.66, -1.12, 18.31], [-11.59, -4.46, 18.31], [-7.73, -2.23, 20.1], [-11.59, -2.23, 20.1], [-9.63, -3.36, 21.9], [-1.91, 3.35, 21.87], [-11.61, -4.48, 23.37], [-9.64, -1.13, 23.33], [-7.74, -2.25, 24.91], [-11.54, -2.21, 24.87], [-9.71, -3.64, 26.44], [-5.82, 3.33, 7.42], [-7.74, 2.23, 8.83], [-5.79, 5.58, 8.78], [-3.85, 4.47, 10.28], [-7.75, 4.45, 10.31], [-5.79, 3.36, 11.78], [-9.68, 3.34, 11.79], [-5.8, 5.58, 13.56], [-7.73, 2.23, 13.56], [-7.73, 4.46, 15.35], [-3.86, 4.46, 15.35], [-9.66, 3.35, 16.83], [-5.8, 3.35, 16.83], [-5.8, 5.58, 18.31], [-7.73, 2.23, 18.31], [-3.86, 4.46, 20.1], [-7.73, 4.46, 20.1], [-5.77, 3.32, 21.88], [-9.65, 3.35, 21.92], [-7.72, 2.24, 23.33], [-5.75, 5.58, 23.35], [-3.81, 4.46, 24.83], [-7.65, 4.41, 24.85], [-5.59, 3.34, 26.36], [-11.62, -0.01, 7.42], [-13.53, -1.12, 8.83], [-11.59, 2.23, 8.78], [-9.65, 1.12, 10.28], [-13.55, 1.1, 10.31], [-11.58, 0.01, 11.78], [-3.88, 6.69, 11.79], [-11.59, 2.23, 13.56], [-13.53, -1.12, 13.56], [-13.53, 1.12, 15.35], [-9.66, 1.12, 15.35], [-15.46, 0.0, 16.83], [-11.59, 0.0, 16.83], [-11.59, 2.23, 18.31], [-13.53, -1.12, 18.31], [-9.66, 1.12, 20.1], [-13.53, 1.12, 20.1], [-11.56, 0.0, 21.9], [-15.42, -0.02, 21.85], [-13.51, -1.14, 23.38], [-11.56, 2.23, 23.39], [-9.57, 1.08, 24.86], [-13.52, 1.09, 24.78], [-11.66, 0.09, 26.34], [-7.76, 6.68, 7.42], [-9.67, 5.58, 8.83], [-1.93, -1.11, 8.78], [-5.78, 7.82, 10.28], [-3.89, -2.24, 10.31], [-7.72, 6.7, 11.78], [-5.81, -3.35, 11.79], [-7.73, 8.93, 13.56], [-9.66, 5.58, 13.56], [-9.66, 7.81, 15.35], [-5.8, 7.81, 15.35], [-11.59, 6.69, 16.83], [-7.73, 6.69, 16.83], [-7.73, 8.93, 18.31], [-9.66, 5.58, 18.31], [-5.8, 7.81, 20.1], [-9.66, 7.81, 20.1], [-7.74, 6.65, 21.89], [-11.56, 6.65, 21.94], [-9.62, 5.55, 23.46], [-1.89, -1.13, 23.35], [-5.77, 7.8, 24.77], [-9.61, 7.79, 24.86], [-7.54, 6.63, 26.42], [-13.55, 3.33, 7.42], [-15.47, 2.23, 8.83], [-7.73, -4.46, 8.78], [-11.58, 4.47, 10.28], [-9.69, -5.59, 10.31], [-13.52, 3.36, 11.78], [-0.01, -0.01, 11.79], [-13.53, 5.58, 13.56], [-15.46, 2.23, 13.56], [-15.46, 4.46, 15.35], [-11.59, 4.46, 15.35], [-17.39, 3.35, 16.83], [-13.53, 3.35, 16.83], [-13.53, 5.58, 18.31], [-15.46, 2.23, 18.31], [-11.59, 4.46, 20.1], [-15.46, 4.46, 20.1], [-13.48, 3.34, 21.91], [0.01, 0.01, 21.84], [-15.49, 2.19, 23.33], [-7.71, -4.49, 23.38], [-11.57, 4.43, 24.98], [-9.69, -5.6, 24.73], [-13.68, 3.29, 26.18], [-4.95, 8.18, 46.4], [-11.39, 6.56, 45.91], [-6.85, 4.37, 45.49], [-14.31, 3.68, 45.38], [-5.48, 7.45, 44.92], [-11.48, 2.98, 45.3], [-9.82, 2.04, 44.85], [-8.96, 5.67, 44.83], [-7.39, 7.66, 44.83], [-4.6, 5.74, 44.64], [-10.69, -5.74, 44.36], [-13.03, 3.47, 44.18], [-13.13, 5.57, 43.85], [-2.85, -0.85, 44.12], [-9.1, 3.38, 43.78], [-16.3, 1.85, 43.64], [-13.32, 1.69, 43.5], [-9.45, 7.48, 43.18], [-7.0, 5.0, 42.92], [-14.64, 3.77, 42.66], [-11.71, 3.8, 42.44], [-7.25, 9.1, 42.32], [-7.95, 3.2, 42.04], [-14.76, -0.05, 42.1], [-14.93, 2.01, 42.01], [-11.46, 1.12, 41.65], [-11.65, 6.59, 41.57], [-9.22, 4.66, 41.43], [-7.62, 6.75, 41.25], [-0.79, 0.16, 40.99], [-16.42, 2.31, 40.92], [-11.06, 4.64, 40.92], [-13.6, 2.06, 40.67], [-3.94, -1.63, 40.55], [-5.34, 5.87, 40.33], [-13.02, 4.78, 39.99], [-11.08, 3.03, 39.9], [-7.17, 8.64, 39.55], [-14.36, -0.6, 39.33], [-10.5, 5.75, 39.21], [-13.1, 3.15, 39.0], [-7.67, 5.5, 38.95], [-5.95, 4.27, 38.94], [-4.93, 7.78, 38.6], [-14.89, 3.2, 38.44], [-12.46, 1.26, 38.33], [-6.93, -3.43, 38.16], [-9.17, 5.76, 37.86], [-9.35, 7.86, 37.83], [-10.4, -5.34, 37.77], [-5.28, 5.42, 37.57], [-12.33, 3.93, 37.45], [-9.44, 3.98, 37.23], [-17.12, 2.9, 36.88], [-14.76, 0.42, 36.8], [-10.85, 6.04, 36.44], [-7.96, 6.08, 36.22], [-15.01, 4.6, 36.11], [-4.09, 5.32, 35.9], [-10.94, 2.16, 35.84], [-11.12, 4.26, 35.82], [-7.56, 3.41, 35.51], [-7.83, 8.75, 35.34], [-5.39, 6.82, 35.24], [-15.36, 2.24, 35.07], [-8.53, -4.29, 34.73], [-12.61, 4.52, 34.72], [-7.19, 6.86, 34.68], [-9.78, 4.27, 34.46], [-11.72, -6.12, 34.34], [-13.12, 1.38, 34.12], [-9.2, 6.98, 33.78], [-7.26, 5.24, 33.69], [-14.95, 4.15, 33.34], [-10.6, 1.65, 33.14], [-6.63, 7.94, 33.01], [-9.26, 5.35, 32.75], [-15.43, 1.04, 32.77], [-13.7, -0.18, 32.7], [-12.64, 3.25, 32.41], [-11.07, 5.4, 32.23], [-8.72, 3.45, 32.1], [-2.95, -1.13, 32.09], [-5.3, 8.08, 31.65], [-17.17, 3.4, 31.66], [-6.6, -3.23, 31.59], [-13.1, 0.88, 31.3], [-8.58, 6.24, 31.22], [-5.56, 6.28, 31.0], [-13.35, 5.0, 30.84], [-10.91, 2.59, 30.48], [-6.9, 8.32, 30.19], [-15.58, 1.61, 30.07], [-11.33, 6.61, 29.73], [-11.68, 0.84, 29.52], [-7.07, 4.42, 30.02], [-7.18, 6.5, 29.64], [-3.72, 5.84, 29.28], [-10.21, -5.7, 29.42], [-12.95, 2.27, 28.78], [-11.29, 4.22, 28.48], [-4.57, -2.09, 28.86], [-8.7, 7.06, 28.44], [-14.82, 2.88, 28.86], [-6.04, 6.16, 28.29], [-13.87, 4.83, 28.29], [-8.87, 3.59, 27.94], [-15.46, 2.34, 27.35], [-2.06, 3.16, 46.4], [-8.49, 1.54, 45.91], [-3.95, -0.65, 45.49], [-11.42, -1.34, 45.38], [-2.58, 2.43, 44.92], [-8.58, -2.04, 45.3], [-6.92, -2.98, 44.85], [-6.06, 0.65, 44.83], [-4.49, 2.64, 44.83], [-1.7, 0.72, 44.64], [-13.59, -0.72, 44.36], [-10.14, -1.56, 44.18], [-10.23, 0.55, 43.85], [-5.75, 4.17, 44.12], [-6.2, -1.65, 43.78], [-13.4, -3.17, 43.64], [-10.42, -3.33, 43.5], [-6.55, 2.45, 43.18], [-4.1, -0.02, 42.92], [-11.74, -1.25, 42.66], [-8.81, -1.22, 42.44], [-4.36, 4.08, 42.32], [-5.05, -1.82, 42.04], [-11.86, -5.07, 42.1], [-12.03, -3.01, 42.01], [-8.56, -3.9, 41.65], [-8.75, 1.57, 41.57], [-6.32, -0.36, 41.43], [-4.72, 1.73, 41.25], [-3.69, 5.19, 40.99], [-13.53, -2.72, 40.92], [-8.16, -0.38, 40.92], [-10.7, -2.96, 40.67], [-6.84, 3.39, 40.55], [-2.44, 0.85, 40.33], [-10.12, -0.25, 39.99], [-8.18, -1.99, 39.9], [-4.27, 3.62, 39.55], [-11.46, -5.62, 39.33], [-7.6, 0.73, 39.21], [-10.2, -1.87, 39.0], [-4.77, 0.48, 38.95], [-3.05, -0.76, 38.94], [-2.03, 2.76, 38.6], [-11.99, -1.82, 38.44], [-9.56, -3.76, 38.33], [-9.83, 1.59, 38.16], [-6.27, 0.74, 37.86], [-6.45, 2.84, 37.83], [-13.3, -0.32, 37.77], [-2.38, 0.4, 37.57], [-9.43, -1.09, 37.45], [-6.54, -1.04, 37.23], [-14.22, -2.12, 36.88], [-11.87, -4.6, 36.8], [-7.95, 1.01, 36.44], [-5.06, 1.05, 36.22], [-12.11, -0.42, 36.11], [-1.19, 0.3, 35.9], [-8.04, -2.86, 35.84], [-8.22, -0.76, 35.82], [-4.66, -1.61, 35.51], [-4.93, 3.73, 35.34], [-2.5, 1.8, 35.24], [-12.46, -2.78, 35.07], [-11.43, 0.73, 34.73], [-9.72, -0.5, 34.72], [-4.29, 1.84, 34.68], [-6.89, -0.75, 34.46], [-14.62, -1.1, 34.34], [-10.22, -3.64, 34.12], [-6.31, 1.96, 33.78], [-4.37, 0.22, 33.69], [-12.05, -0.87, 33.34], [-7.67, -3.38, 33.13], [-3.76, 2.92, 33.0], [-6.38, 0.33, 32.77], [-12.57, -4.02, 32.78], [-10.82, -5.2, 32.74], [-9.75, -1.71, 32.37], [-8.2, 0.39, 32.33], [-5.8, -1.58, 32.08], [-5.85, 3.93, 32.12], [-2.43, 3.02, 31.66], [-14.26, -1.65, 31.59], [-9.53, 1.8, 31.59], [-10.12, -4.06, 31.39], [-5.7, 1.19, 31.2], [-2.75, 1.27, 30.93], [-10.5, 0.07, 30.81], [-8.03, -2.56, 30.5], [-4.04, 3.3, 30.11], [-12.59, -3.43, 30.19], [-8.33, 1.61, 29.99], [-8.89, -4.25, 29.74], [-4.18, -0.68, 29.96], [-4.41, 1.5, 29.6], [-1.03, 0.7, 29.08], [-12.67, -0.83, 28.78], [-9.97, -2.85, 28.67], [-7.63, -0.1, 26.82], [-7.6, 2.96, 29.01], [-6.0, 2.05, 28.37], [-11.86, -2.63, 28.71], [-3.33, 1.11, 28.23], [-10.56, 0.87, 28.16], [-5.55, -1.29, 27.6], [-12.41, -3.81, 27.55]], "largest_force_eV_per_A": 0.063}, "notes_on_the_results": {"warnings": ["NaLuS₂'s bare levels, and so the dipole, are those of its partly filled plane, and may be far from a real surface's. So may the line-up, where the crystals hardly bond.", "In the slab of SrNb₂O₆, the elements' potentials have shifted from the bulk's by amounts that differ by 0.28 eV, and their mean places its edges.", "SrNb₂O₆'s bare levels, and so the dipole, are those of its partly filled plane, and may be far from a real surface's. So may the line-up, where the crystals hardly bond.", "The joined cell has rearranged, moving an atom of Sr in SrNb₂O₆ by 2.3 Å, and another search could end elsewhere.", "The crystals have begun to react or mix, and the values include that. These atoms have lost at least half of their shortest bonds to their own crystal, and are bonded to the other: 1 Sr of SrNb₂O₆ (from O to S).", "Alone, the slab of SrNb₂O₆ has rearranged, moving an atom of O by 1.7 Å, much as in the joined cell. Its bare levels are that slab's, and the work is measured against it."]}, "run_times": ["structure search with the learned potential PET-MAD and D3 (360 atoms): 1,221 s on 16 vCPUs (AMD EPYC).", "r²SCAN+rVV10 potentials and edges of a bulk crystal in our DFT code (4 atoms): 4 s on 16 vCPUs (AMD EPYC).", "HSE06 band edges of a bulk crystal in our DFT code (4 atoms): 17 s on 16 vCPUs (AMD EPYC).", "r²SCAN+rVV10 potentials and edges of a bulk crystal in our DFT code (36 atoms): 17 s on 16 vCPUs (AMD EPYC).", "HSE06 band edges of a bulk crystal in our DFT code (36 atoms): 12 s on 60 vCPUs (AMD EPYC).", "r²SCAN+rVV10 relaxation of a slab in our DFT code, 2 runs (360 atoms): 2,869 to 7,003 s each on 60 vCPUs (Intel Xeon).", "r²SCAN+rVV10 single point of a slab in our DFT code (360 atoms): 1,244 s on 60 vCPUs (Intel Xeon).", "r²SCAN+rVV10 relaxation of a slab in our DFT code (144 atoms): 756 s on 16 vCPUs (Intel Xeon).", "r²SCAN+rVV10 single point of a slab in our DFT code (144 atoms): 542 s on 16 vCPUs (Intel Xeon).", "r²SCAN+rVV10 relaxation of a slab in our DFT code (216 atoms): 429 s on 16 vCPUs (Intel Xeon).", "r²SCAN+rVV10 single point of a slab in our DFT code (216 atoms): 204 s on 16 vCPUs (Intel Xeon)."]}